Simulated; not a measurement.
{"property": "structure and energy of a dislocation's core", "host": "AlSb", "host_structure": "zinc-blende", "dislocation": "perfect screw dislocation", "burgers_vector": "1/2⟨110⟩, 4.37 Å long", "line": "⟨110⟩", "form": "a bonding from a further search, split or spread over 9 Å", "series": "The perfect screw dislocation by host and by form, and the dislocations of AlSb.", "cell": "A periodic cell of 288 atoms, 8.7 Å long along the line, has two straight dislocations of opposite sign. Each lies 21 Å from the nearest other, and the cell was strained to cancel its mean stress, except along the line. They were begun undissociated, and the cell is too small for widely split partials.", "method": "Plane-wave PAW DFT, at 0 K, with no vibrations or spin–orbit coupling. Every run has a cutoff of 330 eV (the middle of its fade, and below the program's default for many elements), with the DFT code's larger frozen core for Sb, and Gaussian smearing of 0.01 eV. r²SCAN relaxed the structures, at its own lattice. The values in HSE06 and a dielectric-dependent r²SCAN hybrid (9.7% exact exchange, which is 1/ε∞ in r²SCAN) are single points on those. Each supercell's energy follows the DFT code's search for lower electronic states, magnetic ones included. Forces are under 0.005 eV/Å on a 1×1×2 k-mesh that is shifted by a quarter step. The final energies and bands are on Γ-centred meshes, of 1×1×6 in r²SCAN, and 1×1×4 in HSE06 and the dielectric-dependent r²SCAN hybrid.", "search": "Classical potentials, fitted to other crystals of this sort or to this one, relaxed 7580 starts from elasticity, some after heating. DFT relaxed 2 of their low or well-known forms. It also relaxed 3 from further searches in this crystal or its relatives, by DFT or with a potential's help. The learned potential PET-MAD then relaxed 320 random leaps from the lowest, and DFT relaxed 1 of its other forms. Only neutral, stoichiometric cells of this period were tried.", "definition": "Energies are for each Å of one dislocation, as the mean of the two. The excess is over the same atoms in the perfect crystal, and depends on this cell. The core's energy is that less the array's anisotropic elastic energy, such that a lone dipole of width d along x has 2 E_core + 2 K ln(d/b). So it depends on the choice of b as the core's radius. The excess volume is the cell's over the crystal's for the same atoms, at the crystal's length along the line. Forms are compared by the core's energy, with r²SCAN's elastic energies in every method.", "known_errors": "This kind of calculation missed its check against measurements. Only 4 of 11 HSE06 level depths were within a factor of 1.5 (median error 61%), and those of partials in CdTe, ZnSe and GaN, which charge each other in these cells, were 680–850% too deep. r²SCAN matched 9 of 11 imaged forms, no better than guessing, missing AlN's edge and GaN's mixed core. Two spacings in CdTe were 1% and 11% too wide. Energies and bond lengths are unchecked. For the lowest forms of 12 partials and Lomer dislocations, a cell with 1.8 times the atoms changed the core's energy by 0.005 eV/Å (2%) on average, and the array's HSE06 gap by 0.05 eV (5%). Split and metallic cores can change several times as much. In 19 random cases, twice as many leaps from another seed found a lower form twice, by up to 0.015 eV/Å (4%), and once missed the first search's, by 0.07 eV/Å (12%). In 58 tests of r²SCAN, PBEsol and RPBE on small cells, these settings gave forces within 0.5% of those at 600 eV with the default cores.", "doubts": ["Some of these results are doubtful; see the notes after them."], "excess_energy_eV_per_ang": {"r²SCAN": 0.623, "HSE06": 0.619, "dielectric-dependent r²SCAN hybrid": 0.645}, "agreement": "They span 0.026 eV/Å, or 4% of their mean size.", "in_r²SCAN": {"core_energy_eV_per_ang": 0.31, "elastic_energy_eV_per_ang": 0.313, "prefactor_K_eV_per_ang": 0.29, "excess_volume_ang3_per_ang": 2.7, "crystal": {"lattice_ang": {"a": 6.18}, "stiffness_GPa": {"C11": 86, "C12": 40, "C44": 41}}}, "forms": {"energy_over_r²SCAN's_lowest_form_eV_per_ang": {"a bonding from a further search, split or spread over 9 Å": {"r²SCAN": 0.0, "HSE06": 0.0, "dielectric-dependent r²SCAN hybrid": 0.0}, "glide set, reconstructed with a double period": {"r²SCAN": 0.039, "HSE06": 0.047, "dielectric-dependent r²SCAN hybrid": 0.042}, "shuffle set, in the middle of a six-membered ring (rings as seen along the line)": {"r²SCAN": 0.062, "HSE06": 0.071, "dielectric-dependent r²SCAN hybrid": 0.064}}, "agreement": "No method puts another form more than 0.005 eV/Å below r²SCAN's lowest."}, "Kohn_Sham_levels": {"about": "In eV above the perfect crystal's valence edge, as the potential at the atoms farthest from the cores places it, and at the mesh's k-points. Each lowest_empty_level includes any fall that r²SCAN finds on a mesh with 3×3 points across the line, which catches valleys away from Γ. They include the shifts from the array's strain. Where has_gap is false, bands overlap or are partly filled. bands has up to four filled and four empty ones that reach into the gap (in a magnetic cell each is one spin's), each as its lowest and highest level, its filling, and at its end nearest mid-gap its shares within 2.3 bonds of each core (where an even spread gives 0.13).", "r²SCAN": {"crystal's_gap": 1.52, "highest_filled_level": 0.17, "lowest_empty_level": 1.19, "has_gap": true}, "HSE06": {"crystal's_gap": 1.79, "highest_filled_level": 0.17, "lowest_empty_level": 1.51, "has_gap": true, "bands": [[-0.19, 0.06, 1.0, 0.09, 0.09], [-0.07, 0.08, 1.0, 0.13, 0.13], [-0.04, 0.17, 1.0, 0.12, 0.12], [1.51, 1.6, 0.0, 0.22, 0.22], [1.53, 1.63, 0.0, 0.7, 0.06], [1.62, 2.05, 0.0, 0.18, 0.32], [1.66, 2.06, 0.0, 0.19, 0.24]]}, "dielectric-dependent r²SCAN hybrid": {"crystal's_gap": 1.92, "highest_filled_level": 0.18, "lowest_empty_level": 1.59, "has_gap": true}}, "structure_in_r²SCAN": {"about": "z is along the line, and y normal to {111}. The atoms nearest to a core are given as element, x, y and z in Å from its middle, and Löwdin charge in e (less the cell's mean). Atoms count as bonded within 1.2 times the crystal's bond, and like ones that share no unlike neighbour within 1.22 times their covalent radii's sum and 1.4 bonds (1.5 if both lack a neighbour).", "cell_ang": [[23.3, -21.42, 2.18], [22.33, 21.42, -2.19], [0.0, 0.0, 8.74]], "one of the two cores": {"period_ang": 8.74, "in_8.74_ang_of_line": {"rings_of_3_4_5_or_7_atoms": {"5": 6}, "atoms_without_their_four_usual_neighbours": {"Al bonded to 1 Al and 3 Sb": 2, "Sb bonded to 3 Al and 1 Sb": 2}}, "shortest_and_longest_bonds_ang": {"Al–Sb": [2.63, 2.81], "Sb–Sb": [2.91, 2.91], "Al–Al": [2.62, 2.62]}, "least_and_greatest_bond_angle_deg": [85, 129], "least_and_greatest_Voronoi_volume_percent_over_the_crystal's": [-5.8, 8.9], "atoms": ["Sb -0.08 -0.77 5.78 -0.07", "Sb -0.55 -0.72 1.37 -0.08", "Al 0.92 0.12 3.45 0.06", "Al 0.95 0.18 8.08 0.07", "Al -2.42 0.43 5.24 -0.03", "Al -2.59 0.46 2.62 -0.04", "Sb 1.38 2.78 3.37 -0.08", "Sb 1.38 2.82 7.76 -0.08", "Sb 3.24 -1.01 0.20 0.03", "Sb 3.27 -1.02 3.11 0.05", "Al -0.55 -3.41 5.50 0.08", "Al -0.65 -3.40 1.14 0.07", "Al 0.10 3.76 1.26 0.07", "Al 0.15 3.77 5.60 0.07", "Sb -2.42 2.94 1.57 -0.08", "Sb -2.38 3.01 5.90 -0.06", "Sb 0.63 -4.37 7.75 -0.06", "Sb 0.62 -4.40 3.33 -0.06", "Sb -4.60 -0.65 6.46 -0.09", "Al 3.17 -3.59 8.13 0.05", "Al 3.17 -3.65 3.55 0.05", "Sb -4.88 -0.73 2.12 -0.07"]}}, "notes_on_the_results": {"doubts": ["A core is split or spread over 9 Å, so its parts lie nearer to the other dislocation than its middle does, and its energy depends on this cell more than a compact one's.", "The lowest form here is split into two 30° partials, side by side. "]}, "run_times": ["r²SCAN relaxations of a clean dipole's atoms and cell, in the DFT code, 4 runs (288 atoms): 602 to 1,609 s each on 16 vCPUs (AMD EPYC, Intel Xeon).", "r²SCAN band edges of a clean dipole, in the DFT code, 2 runs (288 atoms): 45 to 113 s each on 16 vCPUs (AMD EPYC, Intel Xeon).", "r²SCAN band edges of a clean dipole, in the DFT code (288 atoms): 465 s on 60 vCPUs (AMD EPYC).", "r²SCAN single point of a clean dipole, with a search for lower electronic states, in the DFT code (288 atoms): 220 s on 60 vCPUs (AMD EPYC).", "HSE06 single point of a clean dipole, with a search for lower electronic states, in the DFT code (288 atoms): 380 s on 60 vCPUs (AMD EPYC).", "dielectric-dependent r²SCAN hybrid single point of a clean dipole, with a search for lower electronic states, in the DFT code (288 atoms): 1,092 s on 60 vCPUs (AMD EPYC).", "a search for other forms of the cores, with the learned potential PET-MAD, 2 runs (288 atoms): 270 to 401 s each on 16 vCPUs (Intel Xeon).", "r²SCAN single point of the perfect supercell, with a search for lower electronic states, in the DFT code (288 atoms): 20 s on one H200.", "HSE06 single point of the perfect supercell, with a search for lower electronic states, in the DFT code (288 atoms): 28 s on one H200.", "dielectric-dependent r²SCAN hybrid single point of the perfect supercell, with a search for lower electronic states, in the DFT code (288 atoms): 38 s on one H200."]}